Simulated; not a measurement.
{"title": "Ta dissolved in tetragonal W₂N", "series": ["Guests in tetragonal W₂N, between the sites", "Guests in tetragonal W₂N, on the W site", "Ta in conducting nitrides, between the sites", "Ta in conducting nitrides, on a metal's site"], "method": "Plane-wave PAW DFT in our DFT code, in a neutral periodic cell of the ideal crystal, of fixed size, at 0 K, with no zero-point energy or spin–orbit coupling. The learned potential PET-MAD-S 1.6 proposed starting structures, and gives none of the values. r²SCAN relaxed them with quicker settings: a 2×2×2 k-mesh, a smearing of 0.2 eV, coarser grids, larger cores for a host's late metals, and plane waves that fade out around 390 eV. r²SCAN's energies are single points at those structures, on a 6×6×6 mesh (interpolated from a coarser one) with that cutoff at 510 eV and a search for lower electronic and magnetic states, and are extrapolated from a smearing of 0.1 eV to none. PBEsol, RPBE and optB86b-vdW gave single points on the coarse mesh, with spin only where r²SCAN has moments and with those structures stretched to each one's own lattice, and take r²SCAN's correction for the mesh. Tantalum has 13 valence electrons.", "definitions": "A solution energy is that of putting one guest atom in the crystal, and is positive where that costs energy. The guest comes from body-centred cubic Ta. A removed host atom joins its own pure element (body-centred cubic W; N₂ gas), so energies for different sites aren't for one equilibrium. A relaxation volume is by how much the defect would swell the crystal at a fixed shape (which the bulk modulus also assumes), from the cell's pressure. The strain energy is roughly what that swelling would take off the solution energy, and hasn't been taken off.", "known_errors": "These solution energies haven't been checked against measurements. In tests, a final mesh 1.6 times as dense moved 9 solution energies by 0.03 eV on average (0.9% of their size, and 0.06 eV at most). Cells of twice the size moved 15 solution energies by 0.05 eV on average (1.4% of their size, and 0.19 eV at most). VASP in our DFT code's place moved 9 solution energies by 0.01 eV on average (0.3% of their size, and 0.03 eV at most).", "host": {"name": "tetragonal W₂N", "structure": "β-Mo₂N type, which is rock salt with ordered vacancies on half the nitrogen sites", "space_group": "I4_1/amd (141)", "r²SCAN lattice constants, Å": [4.288, 4.288, 7.86], "r²SCAN bulk modulus, GPa": 364, "supercell": "96 sites, at least 11.63 Å from their images", "formation energy, eV per atom": {"r²SCAN": -0.11, "PBEsol": -0.22, "RPBE": 0.06, "optB86b-vdW": -0.2}, "r²SCAN mean Bader charges, e": {"W": 0.84, "N": -1.68}}, "sites": {"on the W site": {"solution energy, eV": {"against pure W": {"r²SCAN": -1.52, "PBEsol": -1.43, "RPBE": -1.42, "optB86b-vdW": -1.42}}, "agreement": "r²SCAN, PBEsol, RPBE and optB86b-vdW put it from -1.52 to -1.42 eV, a spread of 7% of r²SCAN's value.", "in r²SCAN": {"guest's nearest atoms' distances, Å": {"N": [2.14, 2.16, 2.16]}, "guest's Bader charge, e": 1.36, "guest's Bader volume, Å³": 12.6, "guest's moment, μB": 0.0, "relaxation volume, Å³": 1.7, "those distances in the perfect crystal, Å": {"N": [2.11, 2.15, 2.15], "W": [2.72, 2.72]}, "guest's distance from the site, Å": 0.04, "largest move of a host atom, Å": 0.07, "strain energy of the fixed cell, eV": 0.0, "atoms around the guest (x y z from it, Å)": "N 0.00 0.00 -2.14; N 0.00 -2.16 -0.08; N 0.00 2.16 -0.08; W -2.20 0.00 1.73; W 2.20 0.00 1.73; W -2.15 0.00 -1.92; W 2.15 0.00 -1.92; W 0.00 -2.18 2.04; W 0.00 2.18 2.04; W -2.15 2.15 -0.25; W -2.15 -2.15 -0.25; W 2.16 2.15 -0.25; W 2.16 -2.15 -0.25; W 0.00 -2.14 -2.19; W 0.00 2.14 -2.19"}}, "added, as an interstitial": {"solution energy, eV": {"r²SCAN": 7.77, "PBEsol": 7.59, "RPBE": 7.09, "optB86b-vdW": 7.37}, "agreement": "r²SCAN, PBEsol, RPBE and optB86b-vdW put it from 7.09 to 7.77 eV, a spread of 9% of r²SCAN's value.", "in r²SCAN": {"form": "The guest is on a site of W, 0.08 Å from its centre. Empty or shared site: W (2.9 Å from the guest). An atom of W (2.9 Å from the guest) lies off the sites, 2.1 Å from an atom of N. An atom of W (3.1 Å from the guest) lies off the sites, 2.03 Å from an atom of N.", "guest's nearest atoms' distances, Å": {"N": [2.13, 2.14, 2.21]}, "guest's Bader charge, e": 1.39, "guest's Bader volume, Å³": 12.5, "guest's moment, μB": 0.0, "relaxation volume, Å³": 29.0, "atoms around the guest (x y z from it, Å)": "N -0.02 -2.13 0.13; N 0.22 -0.07 -2.13; N 0.08 2.21 -0.06; W 2.19 0.01 1.75; W -2.21 0.02 1.78; W 2.21 -0.08 -1.87; W -2.67 0.63 -1.04; W -0.05 2.14 2.05; W -0.11 2.05 -2.14; W 2.14 2.15 -0.23; W 0.33 -2.31 -1.99; W -2.20 -2.14 -0.11; W -1.64 -0.82 -2.47; W 2.20 -2.15 -0.13; W -0.02 -2.17 2.19; W -1.95 2.55 0.13", "strain energy of the fixed cell, eV": 0.83}}}, "notes_on_the_results": {"doubts": ["In r²SCAN this ideal crystal would gain by forming vacancies at any chemical potentials, so a real one probably differs from it, and nothing is given for an equilibrium."]}, "run_times": ["r²SCAN relaxation of the perfect supercell, in our DFT code (96 atoms): 58 s on 16 vCPUs (AMD EPYC).", "r²SCAN single points at the full cutoff, on the fine mesh with a search for lower electronic states, and on the coarse mesh, in our DFT code, 9 runs (96 to 97 atoms): 785 to 3,411 s each on 16 vCPUs (AMD EPYC, Intel Xeon).", "single points in PBEsol, RPBE, optB86b-vdW, in our DFT code, 3 runs (96 to 97 atoms): 110 to 2,237 s each on 8 vCPUs (AMD EPYC, Intel Xeon).", "relaxations of a reference crystal or molecule in each functional, in our DFT code, 8 runs (1 to 6 atoms): 5 to 37 s each on 8 vCPUs (AMD EPYC).", "a search for single sites' forms with the learned potential PET-MAD-S 1.6, which only proposes structures (96 atoms): 112 s on 4 vCPUs (AMD EPYC).", "r²SCAN relaxations of one site, in our DFT code (96 atoms): 181 s on 8 vCPUs (Intel Xeon).", "a search for forms and paths with the learned potential PET-MAD-S 1.6, which only proposes structures, 2 runs (97 atoms): 3,079 to 3,417 s each on 8 vCPUs (AMD EPYC, Intel Xeon).", "a stretch of the search for the lowest path, which is many r²SCAN relaxations and elastic bands, in our DFT code, 8 runs (97 atoms): 5 to 4,095 s each on 16 vCPUs (AMD EPYC, Intel Xeon)."]}